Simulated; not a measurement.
{"property": "energy of slip along a plane", "host": "Ni2Si", "host_structure": "Co2Si-type", "slip": "slip by [0 1 0] on (1 0 1)", "series": ["The slip by [0 1 0] on (1 0 1) in Co2Si-type crystals", "Slip in Co2Si-type Ni2Si"], "definition": "It's the generalised stacking-fault energy: the excess over the perfect crystal, for each unit of area, as the crystal above a plane slips on that below. Its highest value is the unstable fault energy, and isn't a dislocation's Peierls barrier. On the straight path the atoms and the cell relax only along the normal. Its second half mirrors its first. On the free path they also relax sideways, at right angles to the vector. No atom relaxes along the vector, and the plane keeps its smallest cell, so a lower route may exist. This slip was chosen for its wide gap and short vector, and needn't be one that the crystal uses. Where the plane has unlike gaps between its layers of atoms, the curve is for one of them, which the structure shows.", "method": "r²SCAN, with plane waves and PAW, in a leaning periodic cell of 60 atoms with no vacuum, and one slip plane in its 20 Å. The learned potential PET-MAD mapped 143 shifts, up to 1.3 Å to either side of the straight path, in each of 3 gaps between atomic planes, and chose the gap. Its lowest route gave the free path's starts. The plane waves faded out smoothly about a cutoff of 480 eV, with Gaussian smearing of 0.2 eV, and energies are taken to zero width. It was relaxed on 9×4×2 (generalised) k-points, and its energy is on 15×7×2 (generalised). The DFT code's search for lower electronic states ran on each final structure, on the coarser mesh, and included magnetic ones. PBEsol, RPBE and LDA repeated the highest points as single points on r²SCAN's structures, at 360, 360 and 360 eV. The structures were scaled by 0.999 for PBEsol, 1.019 for RPBE and 0.990 for LDA, which brings the pure host to that functional's own volume. There is no spin–orbit coupling, and no vibration or temperature. Neighbours are listed out to 2.80 Å, or to 1.22 times the nearest one's distance if that is more.", "known_errors": "The energy of slip hasn't been checked against measurements. Cells half as long again moved six curves' tops by 0.3% on average. A search on a wider grid, with about four times the points, found no lower unbroken path for any of 20 curves drawn at random.", "geometry_r2SCAN": {"vector_in_the_printed_cells_ang": [-3.698, 0.0, 0.0], "its_length_ang": 3.698, "gap_between_the_atomic_planes_ang": 0.769}, "straight_path": {"highest_energy_mJ_per_m2": {"r2SCAN": 1842, "PBEsol": 1950, "RPBE": 1593, "LDA": 1999}, "agreement": "The methods agree on the sign. They span 406, or 22% of their mean size.", "its_share_of_the_vector": 0.5, "steepest_slope_r2SCAN_GPa": 20.68, "curve_r2SCAN": {"share_of_the_vector": [0.071, 0.143, 0.214, 0.286, 0.357, 0.429, 0.5], "energy_mJ_per_m2": [241, 759, 1245, 1573, 1746, 1823, 1842], "restoring_stress_GPa": [16.66, 20.47, 15.71, 9.08, 4.3, 1.65, 0.0], "expansion_along_the_normal_ang": [0.04, 0.16, 0.32, 0.5, 0.63, 0.71, 0.73], "shortest_distance_across_the_plane_ang": ["Ni–Si 2.17", "Si–Ni 2.12", "Ni–Si 2.13", "Si–Ni 2.16", "Ni–Si 2.18", "Ni–Si 2.19", "Ni–Si 2.19"]}, "at_the_highest_point_r2SCAN": {"on_the_coarser_mesh_mJ_per_m2": 1832, "nearest_inequivalent_atoms": [{"element": "Ni", "height_ang": -1.98, "neighbours_ang": "1 Si at 2.222, 1 Si at 2.267, 2 Si at 2.331, 2 Ni at 2.533, 1 Ni at 2.567, 2 Ni at 2.619, 2 Ni at 2.681", "bader_charge_e": -0.43}, {"element": "Si", "height_ang": -1.63, "neighbours_ang": "2 Ni at 2.296, 3 Ni at 2.302, 1 Ni at 2.336, 2 Ni at 2.575", "bader_charge_e": 0.49}, {"element": "Ni", "height_ang": -1.46, "neighbours_ang": "1 Si at 2.191, 2 Si at 2.422, 1 Si at 2.427, 2 Ni at 2.489, 2 Ni at 2.533, 2 Ni at 2.686", "bader_charge_e": -0.3}, {"element": "Ni", "height_ang": -1.38, "neighbours_ang": "1 Si at 2.284, 2 Si at 2.296, 1 Ni at 2.430, 1 Ni at 2.600, 1 Ni at 2.610, 4 Ni at 2.688", "bader_charge_e": -0.24}, {"element": "Ni", "height_ang": -1.05, "neighbours_ang": "2 Si at 2.301, 1 Ni at 2.430, 1 Ni at 2.513, 2 Si at 2.555, 1 Ni at 2.567, 1 Ni at 2.600, 2 Ni at 2.659", "bader_charge_e": -0.16}, {"element": "Si", "height_ang": -0.72, "neighbours_ang": "1 Ni at 2.191, 1 Ni at 2.316, 2 Ni at 2.331, 1 Ni at 2.427, 2 Ni at 2.555", "bader_charge_e": 0.53}], "cell_ang": [[3.699, 0.0, 0.0], [0.0, 8.57, 0.0], [-1.849, -2.96, 20.891]], "atoms_ang": ["Si 2.774 6.953 0.377", "Ni 0.925 0.116 0.645", "Ni 2.774 4.641 0.995", "Ni 0.925 2.695 1.075", "Si 2.774 1.357 1.301", "Ni 0.925 6.293 1.566", "Ni 2.774 7.949 2.450", "Si 0.925 4.315 2.723", "Ni 2.774 2.977 2.925", "Ni 0.925 1.030 3.019", "Ni 2.774 5.556 3.373", "Si 0.925 7.288 3.648", "Si 2.774 1.219 4.405", "Ni 0.925 2.952 4.646", "Ni 2.774 7.477 5.029", "Ni 0.925 5.531 5.107", "Si 2.774 4.193 5.429", "Ni 0.925 0.559 5.607", "Ni 2.774 2.215 6.441", "Si 0.925 7.150 6.790", "Ni 2.774 5.813 7.039", "Ni 0.925 3.866 6.959", "Ni 2.774 -0.178 7.370", "Si 0.925 1.554 7.698", "Si 0.925 4.055 9.141", "Ni 2.774 5.787 9.469", "Ni 0.925 1.743 9.880", "Ni 2.774 -0.203 9.800", "Si 0.925 7.029 10.049", "Ni 2.774 3.395 10.398", "Ni 0.925 5.051 11.232", "Si -0.925 1.416 11.410", "Ni 0.925 0.079 11.732", "Ni -0.925 6.702 11.810", "Ni 0.925 2.658 12.193", "Si -0.925 4.390 12.434", "Si 0.925 -1.679 13.191", "Ni -0.925 0.053 13.466", "Ni 0.925 4.579 13.820", "Ni -0.925 2.633 13.914", "Si 0.925 1.295 14.116", "Ni -0.925 6.230 14.389", "Ni 0.925 -0.683 15.273", "Si -0.925 4.252 15.538", "Ni 0.925 2.915 15.764", "Ni -0.925 0.968 15.844", "Ni 0.925 5.494 16.194", "Si -0.925 -1.344 16.462", "Si 0.925 1.157 17.234", "Ni -0.925 2.889 17.507", "Ni 0.925 -1.155 17.851", "Ni -0.925 5.468 17.936", "Si 0.925 4.131 18.156", "Ni -0.925 0.496 18.419", "Ni 0.925 2.152 19.311", "Si -0.925 -1.482 19.574", "Ni 0.925 5.750 19.794", "Ni -0.925 3.804 19.879", "Ni 0.925 -0.240 20.223", "Si -0.925 1.492 20.496"]}}, "free_path": {"highest_energy_mJ_per_m2": {"r2SCAN": 717, "PBEsol": 768, "RPBE": 618, "LDA": 795}, "agreement": "The methods agree on the sign. They span 177, or 24% of their mean size.", "its_share_of_the_vector": 0.43, "curve_r2SCAN": {"share_of_the_vector": [0.071, 0.143, 0.214, 0.286, 0.357, 0.429, 0.5, 0.571, 0.643, 0.714, 0.786, 0.857, 0.929], "energy_mJ_per_m2": [228, 555, 662, 663, 692, 717, 712, 717, 692, 663, 662, 555, 228], "restoring_stress_GPa": [14.77, 8.27, 0.86, 0.3, 1.39, 0.03, 0.0, -0.03, -1.39, -0.3, -0.86, -8.27, -14.77], "expansion_along_the_normal_ang": [0.06, 0.22, 0.27, 0.27, 0.28, 0.3, 0.31, 0.3, 0.28, 0.27, 0.27, 0.22, 0.06], "move_to_the_side_ang": [-0.1, -0.61, -0.97, -1.16, -1.27, -1.36, -1.4, -1.36, -1.27, -1.16, -0.97, -0.61, -0.1], "shortest_distance_across_the_plane_ang": ["Si–Ni 2.19", "Ni–Si 2.23", "Si–Ni 2.21", "Ni–Si 2.23", "Si–Ni 2.27", "Ni–Si 2.28", "Ni–Si 2.28", "Ni–Si 2.28", "Si–Ni 2.27", "Ni–Si 2.23", "Si–Ni 2.21", "Ni–Si 2.23", "Si–Ni 2.19"]}, "at_the_highest_point_r2SCAN": {"on_the_coarser_mesh_mJ_per_m2": 702, "nearest_inequivalent_atoms": [{"element": "Ni", "height_ang": -1.76, "neighbours_ang": "1 Si at 2.249, 1 Si at 2.272, 2 Si at 2.299, 1 Ni at 2.437, 2 Ni at 2.551, 2 Ni at 2.630, 2 Ni at 2.683", "bader_charge_e": -0.39}, {"element": "Si", "height_ang": -1.37, "neighbours_ang": "2 Ni at 2.305, 2 Ni at 2.320, 2 Ni at 2.331, 2 Ni at 2.600, 1 Si at 2.659", "bader_charge_e": 0.49}, {"element": "Ni", "height_ang": -1.2, "neighbours_ang": "1 Si at 2.277, 1 Si at 2.355, 2 Si at 2.453, 1 Ni at 2.507, 1 Ni at 2.521, 1 Ni at 2.541, 2 Ni at 2.551, 2 Ni at 2.651", "bader_charge_e": -0.13}, {"element": "Ni", "height_ang": -1.13, "neighbours_ang": "1 Si at 2.263, 2 Si at 2.331, 1 Si at 2.337, 1 Ni at 2.448, 3 Ni at 2.650, 2 Ni at 2.673, 1 Ni at 2.713, 1 Si at 2.723", "bader_charge_e": -0.31}, {"element": "Ni", "height_ang": -0.95, "neighbours_ang": "2 Si at 2.305, 1 Ni at 2.404, 1 Ni at 2.437, 1 Ni at 2.448, 1 Ni at 2.453, 2 Si at 2.550, 2 Ni at 2.577, 1 Ni at 2.713", "bader_charge_e": -0.21}, {"element": "Si", "height_ang": -0.53, "neighbours_ang": "1 Ni at 2.277, 2 Ni at 2.299, 1 Ni at 2.337, 2 Ni at 2.353, 2 Ni at 2.550, 1 Si at 2.659, 1 Ni at 2.723", "bader_charge_e": 0.43}], "cell_ang": [[3.699, 0.0, 0.0], [0.0, 8.57, 0.0], [-1.585, -1.603, 20.461]], "atoms_ang": ["Si 2.774 6.912 0.483", "Ni 0.925 0.076 0.753", "Ni 2.774 4.611 1.112", "Ni 0.925 2.656 1.181", "Si 2.774 1.310 1.409", "Ni 0.925 6.255 1.682", "Ni 2.774 7.893 2.556", "Si 0.925 4.272 2.826", "Ni 2.774 2.922 3.033", "Ni 0.925 0.988 3.124", "Ni 2.774 5.495 3.505", "Si 0.925 7.258 3.763", "Si 2.774 1.173 4.519", "Ni 0.925 2.940 4.765", "Ni 2.774 7.422 5.138", "Ni 0.925 5.540 5.268", "Si 2.774 4.191 5.542", "Ni 0.925 0.525 5.688", "Ni 2.774 2.182 6.554", "Si 0.925 7.143 6.944", "Ni 2.774 5.746 7.187", "Ni 0.925 3.847 7.117", "Ni 2.774 -0.116 7.364", "Si 0.925 1.588 7.784", "Si 1.189 5.304 8.846", "Ni -0.661 7.009 9.267", "Ni 1.189 3.046 9.514", "Ni -0.661 1.147 9.444", "Si 1.189 -0.251 9.687", "Ni -0.661 4.711 10.077", "Ni 1.189 6.367 10.943", "Si -0.661 2.702 11.088", "Ni 1.189 1.353 11.363", "Ni -0.661 -0.529 11.492", "Ni 1.189 3.953 11.866", "Si -0.661 5.720 12.111", "Si 1.189 -0.366 12.868", "Ni -0.661 1.397 13.126", "Ni 1.189 5.904 13.507", "Ni -0.661 3.971 13.598", "Si 1.189 2.621 13.804", "Ni -0.661 -1.000 14.074", "Ni 1.189 0.637 14.949", "Si -0.661 5.582 15.221", "Ni 1.189 4.237 15.450", "Ni -0.661 2.281 15.519", "Ni 1.189 6.816 15.878", "Si -0.661 -0.019 16.148", "Si 1.189 2.478 16.913", "Ni -0.661 4.209 17.186", "Ni 1.189 0.168 17.532", "Ni -0.661 6.791 17.619", "Si 1.189 5.448 17.836", "Ni -0.661 1.818 18.099", "Ni 1.189 3.472 18.992", "Si -0.661 -0.159 19.256", "Ni 1.189 -1.501 19.473", "Ni -0.661 5.121 19.559", "Ni 1.189 1.081 19.905", "Si -0.661 2.811 20.178"]}}, "perfect_crystal_r2SCAN": {"space_group": "Pnma (62)", "unstrained_cell_to_which_the_indices_refer": {"a_ang": 4.93, "b_ang": 3.698, "c_ang": 7.01, "alpha": 90.0, "beta": 90.0, "gamma": 90.0}, "bulk_modulus_at_fixed_shape_and_sites_GPa": 227, "atoms": [{"element": "Si", "neighbours_ang": "3 Ni at 2.293, 1 Ni at 2.305, 2 Ni at 2.319, 1 Ni at 2.393, 2 Ni at 2.549, 1 Ni at 2.684", "bader_charge_e": 0.56}, {"element": "Ni", "neighbours_ang": "2 Si at 2.319, 1 Si at 2.393, 4 Ni at 2.542, 2 Si at 2.549, 1 Ni at 2.560, 1 Ni at 2.614, 2 Ni at 2.686", "bader_charge_e": -0.19}, {"element": "Ni", "neighbours_ang": "3 Si at 2.293, 1 Si at 2.305, 2 Ni at 2.543, 1 Ni at 2.560, 1 Ni at 2.614, 2 Ni at 2.639, 1 Si at 2.684, 2 Ni at 2.686", "bader_charge_e": -0.37}]}, "run_times": ["r²SCAN relaxation of the perfect crystal, in the DFT code (12 atoms): 163 s on 8 vCPUs (AMD EPYC).", "a search of paths of slip on the learned potential PET-MAD (36 atoms): 182 s on 16 vCPUs (AMD EPYC).", "r²SCAN single points of the perfect crystal, in the DFT code (60 atoms): 515 s on 8 vCPUs (AMD EPYC).", "r²SCAN relaxations and single points along a slip, in the DFT code, 21 runs (60 atoms): 441 to 1,072 s each on 16 vCPUs (AMD EPYC).", "PBEsol search for the perfect crystal's volume, in the DFT code (12 atoms): 24 s on 8 vCPUs (AMD EPYC).", "PBEsol single points on r²SCAN's structures, in the DFT code (60 atoms): 414 s on 16 vCPUs (AMD EPYC).", "RPBE search for the perfect crystal's volume, in the DFT code (12 atoms): 45 s on 8 vCPUs (AMD EPYC).", "RPBE single points on r²SCAN's structures, in the DFT code (60 atoms): 396 s on 16 vCPUs (AMD EPYC).", "LDA search for the perfect crystal's volume, in the DFT code (12 atoms): 35 s on 8 vCPUs (AMD EPYC).", "LDA single points on r²SCAN's structures, in the DFT code (60 atoms): 409 s on 16 vCPUs (AMD EPYC)."]}